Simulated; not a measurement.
{"formula": "Ba4NpS6", "space_group": "R-3c", "property": "effective masses", "method": {"name": "r²SCAN+rVV10 without spin–orbit coupling or phonons, as the bare bands' conductivity masses, averaged over each edge's carriers at 300 K", "program": "The DFT code and BoltzTraP2 26.3.1", "known_error": "We have no test on magnets or on bands as narrow as its electrons', whose masses depend strongly on the functional, and whose real carriers often hop as small polarons."}, "notes": ["A carrier's mass is the harmonic mean over directions.", "The distance to the next band is the least at one k-point, among the states within 0.1 eV of the edge.", "A density-of-states mass is that of one band with both spins which would hold as many carriers.", "The moments are held in their order, which a real crystal may have lost at 300 K. Another order, even of nearly the same energy, can halve or double a heavy mass.", "In reality an actinide's 5f bands are much changed by spin–orbit coupling and by correlation, which are left out, so the figures for any edge that is made of them are only a rough guide.", "The remaining notes are on the crystal's structure and ground state.", "A partly filled 5f shell has several states in r²SCAN, and a calculation can end in one that is up to 0.1 eV per atom above the lowest, with another gap and another ranking of the magnetic orders.", "The ground state's moments on neptunium are the spins alone, without the orbital moments that spin–orbit coupling brings. The real moments on neptunium, and their order, may be quite different, or they may vanish.", "r²SCAN puts the filled 5f levels of neptunium too high and the empty ones too low, so the real gap may be much wider than r²SCAN's.", "r²SCAN+rVV10 can choose the wrong magnetic order, or give one to a crystal that really has none."], "caution": "Some of these results are doubtful; see the notes after them.", "values": {"electron_mass_mₑ": 3.8, "electron_masses_by_direction_mₑ": {"in the ab plane": 9.3, "along c": 1.8}, "electron_density_of_states_mass_mₑ": 4.2, "effective_density_of_conduction_states_at_300_K_per_cm3": 2.1e+20, "conduction_bottom_at": "Γ", "distance_to_the_next_conduction_band_of_its_spin_eV": 0.01, "distance_to_the_conduction_bottom_of_the_other_spin_eV": 0.65, "hole_mass_mₑ": 2.5, "hole_masses_by_direction_mₑ": {"in the ab plane": 1.8, "along c": 8.7}, "hole_density_of_states_mass_mₑ": 1.5, "effective_density_of_valence_states_at_300_K_per_cm3": 4.5e+19, "valence_top_at": "Γ", "distance_to_the_next_valence_band_of_its_spin_eV": 0.06, "distance_to_the_valence_top_of_the_other_spin_eV": 0.73}, "structure": {"cell": {"a": 12.196, "c": 15.15}, "sites": [["Ba", "6a", 0, 0, 0.25], ["Ba", "18e", 0.3714, 0, 0.25], ["Np", "6b", 0, 0, 0], ["S", "36f", 0.0274, 0.1923, 0.3964]], "relaxed_in": "r²SCAN+rVV10", "starting_structure": "a guess, made by putting other elements into another crystal's structure, and relaxing or resizing it with learned potentials"}, "ground_state": {"method": "r²SCAN+rVV10", "program": "dft", "energy_above_hull_meV_per_atom": 0, "magnetic_order": "ferromagnetic", "kind_of_order_is_decided_in_this_method": false}, "notes_on_the_results": {"notes": ["The gap of these bands, 1.32 eV, is well under HSE06's, 2.62, so their edges may be other states than the real ones, or have other shapes.", "The remaining notes are on the crystal's structure and ground state.", "The magnetic order is undecided, since the lowest states are too close to rank with confidence.", "The magnetic order is in doubt, since the runs that ranked the orders may have filled the orbitals differently."]}, "run_times": {"this_property": ["r²SCAN+rVV10 single point with band energies, 6 runs (22 atoms, 54 k-points, spin-polarised): from 4.0 min (bands at 16 k-points) to 12 min (bands at 40 k-points) on 16 vCPUs, summing to 51 min.", "BoltzTraP2, band interpolation and Boltzmann transport (22 atoms, 14 bands, 392 irreducible k-points): 11 s on 4 vCPUs (AMD EPYC).", "Together these used 14 vCPU-hours."]}}